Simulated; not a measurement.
{"property": "local vibrational modes of a defect", "host": "wurtzite GaN", "formula": "GaN", "defect": "Fe on a site of Ga paired with P on a site of N", "symbol": "Fe_Ga–P_N", "charge": "+1", "space_group_of_the_host": "P6_3mc", "series": ["Local modes of P on a site of N paired with another defect, in wurtzite GaN", "Local modes of Fe_Ga–P_N in wurtzite GaN, by charge", "Local modes of Fe_Ga–P_N(+1) across hosts"], "method": "Every value is calculated by DFT, and not measured, in the plane-wave PAW program VASP 6.6.1, and is in the meta-GGA r²SCAN unless it's under another method's name. The cell has 72 sites, on the lattice of r²SCAN in our DFT code, with one mean-value k-point, a cutoff of 500 eV and the PAW files Fe_pv, Ga_d_GW, N_GW_new and P_GW. Its charge has a uniform background, and its forces no correction for that. Each run began with a rough one in PBEsol, from neutral atoms, whose mismatch in charge can set off a BRMIX warning there. The form and spin that it starts from were the lowest at this charge in HSE06, in a search of many sites, shapes and spins in our DFT code, on an earlier build, in which this charge is stable for some Fermi levels. That leaves out states whose carrier spreads into the host's bands. Such a search misses a lower form in about 4% of cases. r²SCAN relaxed that start, and moved the light atom (P#1) by ±0.02 Å along three axes. The other force constants began as the perfect supercell's in r²SCAN, with guessed springs for new bonds. Those that a local mode needs were then calculated, by further moves along it, until at least 95% of it lay along calculated moves. That analysis is by our own code. To compare methods, the screened hybrid HSE06 and the GGAs PBEsol and RPBE were each set to relax the defect in that cell, and to move it there along the highest of those modes, up to three (only the highest of a degenerate set), allowing for a small change in their shape. All keep that one lattice. Each method's own would change its values. There is no dispersion term, spin–orbit coupling, temperature or zero-point expansion of the lattice.", "lab_check": "For modes of heavier atoms, r²SCAN passed a check against 45 measured lines in semiconductors, with none in an oxide. It found no mode for one. Its harmonic values of the rest were 2.0% off on average and 9% at worst, and its changes between defects in one host were 8% off, with the right sign in 269 of the 270 that were over 3%. HSE06 was about 2% off, and PBEsol and RPBE 3 to 4% too low. Over both H and heavier atoms, 45 isotope shifts were 4.6% off. Most of the measured lines were read in abstracts, reviews and tables, and no mode in a gap of the host's bands was among them.", "known_error": "In 95 defects in oxides, nitrides and other crystals with wide gaps, a cell of about twice this size changed local modes by 0.5% on average and 2.6% at most, but for one that relaxed otherwise. A 2×2×2 k-mesh changed those of about 120 defects by 0.2% on average and 3% at most. Harder PAW files at 950 eV changed 115 defects' modes by 0.5% on average and 7% at most. Moving every atom changed three defects' by at most 0.2%. A mode near a band's edge can count as local in one cell and not in another, and one can be missed if it's weakly localised, above all in a gap, or if it lies mostly on a displaced neighbour. Under 1,000 cm⁻¹ HSE06's values, which come from its forces, are now and then rough. ", "definitions": "A local mode here lies outside the perfect crystal's phonon bands (over 1% above their top, or in a gap and 2.5% clear of them), and has at least 30% of its kinetic energy on the light atoms and their neighbours. The defect's other atoms may have modes of their own, which are given apart, and only where they were calculated and lie over 2% above the bands. The point group is that of the atoms within about 3 Å of the defect, to 0.05 Å. Modes that it makes degenerate are given as one, at their mean, since the cell's shape and its k-points can split them, and can lower the point group too. Wavenumbers are harmonic unless they're called anharmonic, and are for each element's commonest isotope. Whether a mode shows in infrared absorption or Raman scattering isn't calculated. A light atom's force constants and own wavenumbers are with every other atom held, along its three principal axes, and aren't lines of a spectrum. Its quartiles are those of the wavenumbers among which its kinetic energy along that axis is shared once all atoms move. Inside the host's bands these are rough, since they rest mostly on the perfect crystal's force constants, and are no sharp lines. A small v is a vacancy.", "structure_in_r²SCAN": {"shape": "One P lies on a 4-fold site of N, with 1 Fe at 2.16 Å and 3 Ga at 2.25 to 2.26 Å. One Fe lies 0.37 Å from a 4-fold site of Ga, with 3 N at 1.90 to 1.91 Å and 1 P at 2.16 Å. Those two atoms are 2.16 Å apart.", "point_group": "C3v", "atoms_Å": {"P#1": "0.000 0.000 0.000", "Fe#2": "0.005 -0.002 -2.160", "Ga#3": "-1.810 -1.036 0.855", "Ga#4": "1.811 -1.038 0.855", "Ga#5": "0.004 2.088 0.851"}, "largest_force_left_eV/Å": 0.002}, "electrons_in_r²SCAN": {"net_spin_μB": 4, "moments_in_the_atoms'_spheres_μB": {"P#1": -0.07, "Fe#2": 3.28}, "least_gap_within_one_spin_at_the_k_point_eV": 0.75, "energies_of_other_net_spins_above_it_unrelaxed_eV": {"2 μB": 0.62, "6 μB": 1.15}}, "top_of_the_host's_phonon_bands_in_r²SCAN": "742 cm⁻¹, from the force constants of a perfect cell of 156 sites. Those lack the long-range field of the longest longitudinal optical waves, which may lie higher, or in a gap. Without that field a gap among the optical bands can also close, and a mode in it then isn't listed.", "local_modes": [{"r²SCAN_wavenumber_cm⁻¹": 428, "degeneracy": 1, "lies": "in the gap between the host's phonon bands, from 342 to 538 cm⁻¹", "motion": "It mainly stretches Fe#2–P#1.", "shares_of_its_kinetic_energy": {"P#1": 0.71, "Fe#2": 0.21}, "moves_for_a_longest_of_1": {"P#1": "-0.03 0.04 1.00", "Fe#2": "0.00 0.00 -0.41", "Ga#3": "0.08 0.04 -0.05", "Ga#4": "-0.07 0.04 -0.04", "Ga#5": "0.00 -0.10 -0.05"}, "changes_of_bonds_with_those_moves": {"P#1–Fe#2": 1.41, "P#1–Ga#3": -0.49, "P#1–Ga#5": -0.53, "P#1–Ga#4": -0.42}, "direction_of_P#1's_move": "3° from the c axis", "by_method_cm⁻¹": {"r²SCAN": 428, "HSE06": 403, "PBEsol": 435, "RPBE": 440, "r²SCAN on a shifted 2×2×2 k-mesh": 426}, "methods'_range_as_%_of_their_mean": 8.7}, {"r²SCAN_wavenumber_cm⁻¹": 422, "degeneracy": 2, "split_in_this_cell_into_cm⁻¹": [423, 422], "lies": "in the gap between the host's phonon bands, from 342 to 538 cm⁻¹", "shares_of_its_kinetic_energy": {"P#1": 0.74, "Ga#4": 0.08, "Ga#3": 0.08, "Ga#5": 0.07}, "by_method_cm⁻¹": {"r²SCAN": 423, "HSE06": 423, "PBEsol": 398, "RPBE": 410, "r²SCAN on a shifted 2×2×2 k-mesh": 423}, "methods'_range_as_%_of_their_mean": 6.1}], "light_atoms_in_r²SCAN": [{"atom": "P#1", "neighbours_Å": {"Fe#2": 2.16, "Ga#3": 2.254, "Ga#5": 2.255, "Ga#4": 2.256}, "principal_axes": [{"axis": "-0.59 -0.81 -0.07", "force_constant_eV/Å²": 16.9, "own_wavenumber_cm⁻¹": 385, "quartiles_cm⁻¹": [420, 420, 420]}, {"axis": "-0.81 0.57 0.16", "force_constant_eV/Å²": 16.8, "own_wavenumber_cm⁻¹": 384, "quartiles_cm⁻¹": [420, 420, 420]}, {"axis": "0.09 -0.15 0.99", "force_constant_eV/Å²": 16.6, "own_wavenumber_cm⁻¹": 382, "quartiles_cm⁻¹": [270, 430, 430]}]}], "bonds_by_method_Å": {"P#1–Fe#2": {"r²SCAN": 2.16, "HSE06": 2.211, "PBEsol": 2.122, "RPBE": 2.129, "r²SCAN on a shifted 2×2×2 k-mesh": 2.163}}, "host_crystal": {"primitive_cell_Å": ["3.1839 0.0000 0.0000", "-1.5920 2.7574 0.0000", "0.0000 0.0000 5.1846"], "supercell_matrices": {"72 sites": [[-2, 1, 1], [2, -1, 1], [3, 3, 1]]}}, "run_times": ["r²SCAN relaxation, force constants and local modes, in VASP, in the small cell (72 atoms): 3,118 s on 16 vCPUs (AMD EPYC).", "HSE06 relaxation and displacements, in VASP, in the small cell (72 atoms): 7,365 s on 32 vCPUs (AMD EPYC).", "PBEsol relaxation and displacements, in VASP, in the small cell (72 atoms): 1,210 s on 16 vCPUs (AMD EPYC).", "RPBE relaxation and displacements, in VASP, in the small cell (72 atoms): 671 s on 16 vCPUs (AMD EPYC).", "r²SCAN relaxation and displacements, in VASP, in the small cell, on a 2×2×2 k-mesh (72 atoms): 2,527 s on 32 vCPUs (AMD EPYC).", "r²SCAN single point at another spin, in VASP, in the small cell, 2 runs (72 atoms): 211 to 239 s each on 16 vCPUs (AMD EPYC)."]}